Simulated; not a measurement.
{"series": "Mg at the Σ11 (332)[1-10] symmetric tilt boundary of fcc metals", "what_changes": "the host", "about": "These values are gathered from the members' own records, and the series may have further members that aren't given here. A pair of members is compared in the methods that have both. The methods disagree on it if two put it in opposite orders, each by more than any stated margin, and it's otherwise too close to tell if one is within that margin. Signs are counted likewise. A percentage is null where the mean size is within the margin. Agreement between methods doesn't show that they're right.", "quantities": [{"quantity": "segregation energy, in eV: the guest's lowest form at the boundary less its lowest in the bulk, so negative where it's bound", "methods_and_checks": ["r²SCAN relaxations, from a learned potential's search, with the other methods as single points on those structures, scaled to their own lattices. They're at 0 K, with one guest in a small periodic cell. In our tests on 14 cases in metals, twice the area moved the lowest segregation energy by 0.04 eV on average (6% of the mean size, and at most 0.20 eV), and the change in the work of separation by 0.05 eV on average (5% of the mean size, and at most 0.39 eV). Harder searches on other potentials found a form over 0.05 eV lower, in the bulk or at the boundary, in none of 40 random cases, and on the faces in 1 of 40. This sort missed its lab check, of segregation energies in metals. Differences between guests' enthalpies in one metal were off by 0.43 eV, or 139% of their measured size. The median of three of our higher-energy boundaries stood for a polycrystal. Ours is the lowest site's energy at 0 K, while a measurement is made hot, and averages over many sites."], "members": [{"member": "Al", "r²SCAN": -0.25, "PBEsol": -0.23, "RPBE": -0.23}, {"member": "Cu", "r²SCAN": -0.48, "PBEsol": -0.51, "RPBE": -0.41}], "agreement": {"margin": 0.05, "all methods": {"on_each_member's_sign": {"agree": 2, "disagree": 0}, "on_each_pair's_order": {"agree": 1, "disagree": 0}}, "PBEsol against r²SCAN": {"on_each_member's_sign": {"agree": 2, "disagree": 0}, "on_each_pair's_order": {"agree": 1, "disagree": 0}, "mean_difference": -0.005, "mean_absolute_difference_as_percent_of_the_mean_size": 6.8, "mean_absolute_difference_in_changes_between_members_as_percent_of_their_mean_size": 21.7}, "RPBE against r²SCAN": {"on_each_member's_sign": {"agree": 2, "disagree": 0}, "on_each_pair's_order": {"agree": 1, "disagree": 0}, "mean_difference": 0.045, "mean_absolute_difference_as_percent_of_the_mean_size": 12.3, "mean_absolute_difference_in_changes_between_members_as_percent_of_their_mean_size": 21.7}}}, {"quantity": "change in the ideal work of separation, in eV for each guest, when the boundary is parted into two free faces, with the guest in its lowest form on or just under either face", "methods_and_checks": ["r²SCAN relaxations, from a learned potential's search, with the other methods as single points on those structures, scaled to their own lattices. They're at 0 K, with one guest in a small periodic cell. In our tests on 14 cases in metals, twice the area moved the lowest segregation energy by 0.04 eV on average (6% of the mean size, and at most 0.20 eV), and the change in the work of separation by 0.05 eV on average (5% of the mean size, and at most 0.39 eV). Harder searches on other potentials found a form over 0.05 eV lower, in the bulk or at the boundary, in none of 40 random cases, and on the faces in 1 of 40. This sort passed its lab check, of the sign of a guest's effect on cohesion in metals. Most of those measurements are loose, and the size of the change is unchecked."], "members": [{"member": "Al", "r²SCAN": -0.27, "PBEsol": -0.26, "RPBE": -0.21}, {"member": "Cu", "r²SCAN": -0.27, "PBEsol": -0.3, "RPBE": -0.01}], "agreement": {"margin": 0.05, "all methods": {"on_each_member's_sign": {"agree": 1, "disagree": 0, "too_close_to_tell": 1}, "on_each_pair's_order": {"agree": 0, "disagree": 0, "too_close_to_tell": 1}}, "PBEsol against r²SCAN": {"on_each_member's_sign": {"agree": 2, "disagree": 0}, "on_each_pair's_order": {"agree": 0, "disagree": 0, "too_close_to_tell": 1}, "mean_difference": -0.01, "mean_absolute_difference_as_percent_of_the_mean_size": 7.4, "mean_absolute_difference_in_changes_between_members_as_percent_of_their_mean_size": null}, "RPBE against r²SCAN": {"on_each_member's_sign": {"agree": 1, "disagree": 0, "too_close_to_tell": 1}, "on_each_pair's_order": {"agree": 0, "disagree": 0, "too_close_to_tell": 1}, "mean_difference": 0.16, "mean_absolute_difference_as_percent_of_the_mean_size": 59.3, "mean_absolute_difference_in_changes_between_members_as_percent_of_their_mean_size": null}}}]}